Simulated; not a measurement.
{"formula": "ZrMn2Al10", "space_group": "Cmcm", "property": "altermagnetism and spin splitting", "method": {"name": "r²SCAN", "program": "dft", "known_error": "Its classing of a given order agreed with a second analysis for all 137 antiferromagnets in our tests, so it is as sure as the calculated order and structure."}, "notes": ["The remaining notes are on the crystal's structure and ground state.", "r²SCAN can give a metal moments that are too large, or that the real one lacks, and can choose the wrong order."], "values": {"is_altermagnet": false, "largest_spin_moment_within_a_sphere_μB": 2.13, "best_other_order_less_best_altermagnet_meV_per_magnetic_atom": -32}, "structure": {"cell": {"a": 8.891, "b": 10.13, "c": 8.925}, "sites": [["Zr", "4c", 0, 0.1364, 0.25], ["Mn", "8d", 0.25, 0.25, 0], ["Al", "8e", 0.2286, 0, 0], ["Al", "8f", 0, 0.1457, 0.5955], ["Al", "8f", 0, 0.3721, 0.0406], ["Al", "8g", 0.1545, 0.6308, 0.25], ["Al", "8g", 0.2241, 0.3632, 0.25]], "relaxed_in": "r²SCAN", "starting_structure": "a guess, made by putting other elements into a known structure and scaling its cell"}, "ground_state": {"method": "r²SCAN", "program": "dft", "energy_above_hull_meV_per_atom": 55, "magnetic_order": "antiferromagnetic"}, "notes_on_the_results": {"notes": ["In the calculated order, spins are opposed in all of the Mn–Mn pairs at 4.45 Å and in all at 4.46 Å. The real crystal's pattern can be another.", "It isn't an altermagnet, since a translation takes one spin's atoms to the other's, which makes the two spins' bands the same at every k-point. Of the orders that were searched, the best altermagnet lies 32 meV per Mn higher. That compares the best order of each sort on the structure and k-points of the search's rougher runs, and so leaves out what each gains by relaxing."]}}